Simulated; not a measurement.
{"material": "Imm2 SrSi₆N₈(100) on Fm-3m PbS(100)", "family": "junctions of semiconductors and insulators", "design": {"substrate": "PbS", "film": "SrSi6N8", "fit": 1}, "method": "One abrupt interface between two stoichiometric slabs in vacuum, at 0 K, with the film strained to the substrate. Indices are on the axes of each space group's standard setting. Each crystal was relaxed beforehand in r²SCAN+rVV10 in VASP. The learned potential PET-MAD ranked its faces and endings, and with D3 chose the arrangement, and but for magnetic metals and some other magnets set the film's thinning and inner displacements and each slab's far face, which DFT holds as they are. r²SCAN+rVV10 in our DFT code (PAW, 480 eV, dipole correction) relaxed up to 6 Å on each side of the interface, and the same atoms of each slab alone, for up to three pairs of endings. The values are those of the pair with the highest work of separation less the cost of its two cuts, which is the potential's less what the bare slabs gain in DFT. Band edges are those of the unstrained bulk crystals in HSE06, plus any spin–orbit shift, lined up by the atoms' potentials in each slab's middle, and followed to the interface along any field there. The spin–orbit shifts of PbS are HSE06's own, on that build. They're how far the whole zone's edges move, against the mean potential, when the coupling is turned on. The spin–orbit shifts of SrSi₆N₈ are from r²SCAN in VASP.", "check_against_measurements": {"summary": "The valence offsets were compared with published measurements on 103 pairs, whatever face was measured, and the conduction offsets on 40, many of them derived from measured gaps. They were 0.91 and 0.93 eV off (root mean square). Half of the valence offsets were within 0.38 eV, but 19 missed by over 1 eV, and the worst by 3.9 eV. Sorted afterwards, those with a face that is said to be made neutral by a partly filled plane, or with a warning of a field, did no better than predicting no change, and those with a gap of over 6 eV were about 1.2 eV off. The work and the dipole are unchecked. About a fifth of the library was added after this comparison: most of its magnets, ordered alloys and semimetals, every crystal of over 24 atoms, and those with Pr, Nd or a noble gas.", "properties": {"valence offset": {"bar": "missed, with a mean error in a change of 0.92 eV, against a bar of 0.35 and 1.76 for predicting no change", "least_change_taken_as_resolved": "0.95 eV"}, "conduction offset": {"bar": "missed, with a mean error in a change of 0.70 eV, against a bar of 0.35 and 1.42 for predicting no change", "least_change_taken_as_resolved": "0.95 eV"}}}, "known_limit": "Our DFT code often warns that a k-mesh, which is shifted off Γ, lacks the crystal's symmetry. For 107 bulk crystals with that warning, the HSE06 gaps were within 0.1 eV of VASP's. Its effect on the slabs is untested.", "warnings": ["Nothing tests how far the two crystals would react in time, or whether this interface could be grown. Other faces, endings or oxygen contents can give very different values."], "caution": "Some of these results are doubtful; see the notes after them.", "substrate": {"formula": "PbS", "space_group": "Fm-3m", "lattice_lengths_A": [5.944, 5.944, 5.944], "face": "(100)", "cells_in_the_ending": 1, "outer_planes_before_relaxing": "PbS, PbS at 3.0 Å", "on_the_relaxed_bare_face": "each element's outermost atom lies at a depth of 0.0 Å for Pb and 0.0 Å for S", "hse06_gap_eV": 0.3, "r2scan_rvv10_gap_without_spin_orbit_coupling_eV": 0.59, "spin_orbit_coupling_included": true, "bare_ionisation_energy_eV": 4.41, "bare_electron_affinity_eV": 4.1}, "film": {"formula": "SrSi6N8", "space_group": "Imm2", "lattice_lengths_A": [7.863, 9.268, 4.807], "face": "(100)", "cells_in_the_ending": 1, "outer_planes_before_relaxing": "N, Si₂N₂ at 0.8 Å, SrSi₂N₂ at 2.3 Å (the cut goes through a plane of Si₂N₃, and leaves it partly filled, with N)", "on_the_relaxed_bare_face": "each element's outermost atom lies at a depth of 0.0 Å for N, 0.8 Å for Si and 2.5 Å for Sr", "note": "The lattice lengths are the unstrained crystal's, and the bare levels the strained film's.", "hse06_gap_eV": 4.44, "r2scan_rvv10_gap_without_spin_orbit_coupling_eV": 3.67, "spin_orbit_coupling_included": true, "bare_ionisation_energy_eV": 7.46, "bare_electron_affinity_eV": 3.02}, "fit": "2 cells of SrSi₆N₈(100) on 5 of PbS(100), with [001] along [01-3], in 88.3 Å² and 230 atoms; the film is strained by +1.4% and −2.2% in the plane and +0.4% along its normal", "values": {"valence_offset_eV": -2.03, "conduction_offset_eV": 2.11, "work_of_separation_J_per_m2": 1.16, "shortest_distance_across_A": 2.15, "interface_dipole_eV": 1.02, "alignment": "straddling (type I), with the lower conduction edge in PbS and the higher valence edge in PbS"}, "standard_errors": {}, "definitions": {"valence_offset_eV": "The film's valence edge less the substrate's.", "conduction_offset_eV": "The film's conduction edge less the substrate's.", "work_of_separation_J_per_m2": "The energy to part the interface into two relaxed slabs, with the film still strained.", "shortest_distance_across_A": "The shortest distance between an atom of the substrate and one of the film.", "interface_dipole_eV": "How far joining raises the film's levels against the substrate's, from where a common vacuum level puts them."}, "search": ["the learned potential PET-MAD, with D3's dispersion, relaxed 32 placings, and has a work of separation of 1.20 J/m² for this one", "PbS ends, before relaxing and in one cell of its face, in PbS, PbS at 3.0 Å", "SrSi₆N₈ ends, before relaxing and in one cell of its face, in N, Si₂N₂ at 0.8 Å, SrSi₂N₂ at 2.3 Å (the cut goes through a plane of Si₂N₃, and leaves it partly filled, with N)"], "other_endings": [], "bonding": "shortest distance across 2.15 Å (Si–S, the film's atom first); contacts within 1.17 times their covalent radii and 0.7 Å of both atoms' shortest: Si–S 3.4 per nm² at 2.15–2.20 Å, N–Pb 5.7 per nm² at 2.29–2.39 Å", "structure": {"cell_A": [[4.203, 8.407, 0.0], [-8.407, 4.203, 0.0], [0.0, 0.0, 57.6]], "symbols": "Pb S Pb S Pb S Pb S Pb S Pb S Pb S Pb S Pb S Pb S Pb S Pb S Pb S Pb S Pb S Pb S Pb S Pb S Pb S Pb S Pb S Pb S Pb S Pb S Pb S Pb S Pb S Pb S Pb S Pb S Pb S Pb S Pb S Pb S Pb S Pb S Pb S Pb S Pb S Pb S N Si Si N N Sr Si Si N N N N Si Si N N Si Si N N Sr Si Si N N N N Si Si N N Si Si N N Sr Si Si N N N N Si Si N N Si Si N N Sr Si Si N N N N Si Si N N Si Si N N Sr Si Si N N N N Si Si N N Si Si N N Sr Si Si N N N N Si Si N N Si Si N N Sr Si Si N N N N Si Si N N Si Si N N Sr Si Si N N N N Si Si N N Si Si N N Sr Si Si N N N N Si Si N N Si Si N N Sr Si Si N N N N Si Si N", "substrate_atoms": 80, "positions_from_the_learned_potential_A": [[-2.1, 6.31, 7.1], [-4.2, 4.21, 7.15], [-4.2, 4.2, 9.92], [-2.1, 6.3, 9.88], [-2.1, 6.3, 13.03], [-4.2, 4.2, 13.03], [-4.2, 4.2, 16.01], [-2.1, 6.3, 16.01], [-2.1, 6.3, 18.98], [-4.2, 4.2, 18.98], [-4.2, 4.2, 21.95], [-2.1, 6.3, 21.95], [-2.18, 6.32, 24.89], [-4.23, 4.18, 24.81], [-4.76, 3.35, 29.03], [-2.07, 6.27, 27.7], [-2.1, 10.51, 7.1], [-4.2, 8.41, 7.15], [-4.2, 8.4, 9.92], [-2.1, 10.51, 9.88], [-2.1, 10.51, 13.03], [-4.2, 8.41, 13.03], [-4.2, 8.41, 16.01], [-2.1, 10.51, 16.01], [-2.1, 10.51, 18.98], [-4.2, 8.41, 18.98], [-4.2, 8.41, 21.95], [-2.1, 10.51, 21.95], [-2.12, 10.55, 24.77], [-4.2, 8.41, 24.82], [-4.26, 7.79, 28.93], [-3.89, 10.26, 29.87], [-6.3, 6.31, 7.1], [-8.4, 4.21, 7.15], [-4.2, 12.61, 9.92], [-6.3, 6.3, 9.88], [-6.3, 6.3, 13.03], [0.0, 0.0, 13.03], [0.0, 0.0, 16.01], [-6.3, 6.3, 16.01], [-6.3, 6.3, 18.98], [0.0, 0.0, 18.98], [0.0, 0.0, 21.95], [-6.3, 6.3, 21.95], [-6.25, 6.27, 24.79], [-8.34, 4.19, 24.8], [-0.89, 0.72, 29.43], [-6.1, 5.77, 29.85], [2.11, 6.31, 7.1], [0.01, 4.21, 7.15], [0.0, 4.2, 9.92], [2.11, 6.3, 9.88], [2.1, 6.3, 13.03], [0.0, 4.2, 13.03], [0.0, 4.2, 16.01], [2.1, 6.3, 16.01], [2.1, 6.3, 18.98], [0.0, 4.2, 18.98], [0.0, 4.2, 21.95], [2.1, 6.3, 21.95], [2.15, 6.36, 24.78], [0.06, 4.23, 24.98], [-0.17, 4.43, 27.87], [1.41, 7.22, 29.17], [-2.1, 2.1, 7.1], [0.01, 8.41, 7.15], [0.0, 8.4, 9.92], [-2.1, 2.1, 9.88], [-2.1, 2.1, 13.03], [0.0, 8.41, 13.03], [0.0, 8.41, 16.01], [-2.1, 2.1, 16.01], [-2.1, 2.1, 18.98], [0.0, 8.41, 18.98], [0.0, 8.41, 21.95], [-2.1, 2.1, 21.95], [-2.11, 2.1, 24.98], [0.07, 8.37, 24.78], [-0.63, 8.49, 27.92], [-2.04, 2.49, 27.78], [-2.97, 4.4, 50.5], [-1.78, 9.7, 49.69], [0.56, 8.53, 49.7], [-1.87, 11.34, 49.67], [1.91, 9.46, 49.67], [-4.9, 11.03, 48.01], [-2.71, 2.06, 48.37], [-5.01, 3.21, 48.37], [-1.54, 3.34, 48.28], [-4.69, 4.91, 48.28], [1.72, 9.64, 46.82], [-1.6, 11.29, 46.82], [0.65, 8.29, 46.66], [-2.04, 9.62, 46.66], [-8.16, 4.53, 46.65], [-2.94, 4.46, 46.0], [-1.0, 1.24, 45.94], [-6.69, 4.08, 45.94], [-0.53, 2.9, 45.78], [-5.64, 5.44, 45.78], [-3.9, 2.59, 44.33], [-3.81, 10.55, 44.33], [2.46, 7.43, 44.33], [-2.63, 11.81, 44.33], [2.75, 9.12, 44.33], [-5.62, 5.43, 42.89], [-0.55, 2.9, 42.89], [-6.71, 4.09, 42.72], [-0.98, 1.23, 42.72], [-2.92, 4.49, 42.69], [-8.18, 4.5, 42.02], [-2.03, 9.63, 42.0], [0.65, 8.29, 42.0], [-1.6, 11.3, 41.83], [1.73, 9.64, 41.83], [-4.95, 10.99, 40.38], [-2.76, 2.14, 40.38], [-4.9, 3.22, 40.38], [-1.58, 3.4, 40.38], [-4.6, 4.92, 40.38], [1.73, 9.64, 38.94], [-1.6, 11.3, 38.94], [0.65, 8.29, 38.77], [-2.03, 9.63, 38.77], [-8.18, 4.49, 38.75], [-2.92, 4.5, 38.08], [-0.98, 1.23, 38.05], [-6.71, 4.09, 38.05], [-0.55, 2.9, 37.88], [-5.62, 5.43, 37.88], [-3.9, 2.59, 36.44], [-3.81, 10.55, 36.44], [2.46, 7.43, 36.44], [-2.63, 11.81, 36.44], [2.75, 9.12, 36.44], [-5.62, 5.44, 35.02], [-0.52, 2.88, 34.97], [-6.67, 4.07, 34.84], [-0.97, 1.21, 34.83], [-2.9, 4.48, 34.8], [-8.13, 4.51, 34.1], [-2.0, 9.62, 34.11], [0.67, 8.25, 34.04], [-5.75, 2.88, 34.0], [1.77, 9.58, 33.91], [-4.92, 10.86, 32.77], [-2.76, 2.08, 32.46], [-4.84, 3.22, 32.54], [-1.57, 3.35, 32.47], [-4.67, 4.95, 32.61], [1.67, 9.6, 31.02], [-5.67, 2.92, 31.12], [0.54, 8.35, 30.84], [-2.1, 9.78, 30.97], [-3.22, 4.46, 30.33], [-0.87, 8.6, 50.5], [-3.88, 5.5, 49.69], [-1.54, 4.32, 49.7], [-3.97, 7.13, 49.67], [-0.2, 5.25, 49.67], [-7.0, 6.82, 48.01], [-0.61, 6.27, 48.37], [-2.91, 7.41, 48.37], [0.57, 7.54, 48.28], [-2.58, 9.11, 48.28], [-0.38, 5.44, 46.82], [-3.7, 7.09, 46.82], [-1.45, 4.08, 46.66], [-4.14, 5.42, 46.66], [-6.06, 8.73, 46.65], [-0.84, 8.67, 46.0], [1.1, 5.44, 45.94], [-4.59, 8.28, 45.94], [1.57, 7.1, 45.78], [-3.54, 9.65, 45.78], [-1.8, 6.79, 44.33], [-5.91, 6.34, 44.33], [0.36, 3.22, 44.33], [-4.73, 7.61, 44.33], [0.65, 4.92, 44.33], [-3.52, 9.64, 42.89], [1.55, 7.1, 42.89], [-4.6, 8.29, 42.72], [1.13, 5.43, 42.72], [-0.82, 8.7, 42.69], [-6.07, 8.7, 42.02], [-4.13, 5.43, 42.0], [-1.45, 4.09, 42.0], [-3.7, 7.1, 41.83], [-0.37, 5.43, 41.83], [-7.05, 6.79, 40.38], [-0.66, 6.34, 40.38], [-2.8, 7.43, 40.38], [0.52, 7.61, 40.38], [-2.5, 9.12, 40.38], [-0.37, 5.43, 38.94], [-3.7, 7.1, 38.94], [-1.45, 4.09, 38.77], [-4.13, 5.43, 38.77], [-6.08, 8.7, 38.75], [-0.82, 8.7, 38.08], [1.13, 5.43, 38.05], [-4.61, 8.29, 38.05], [1.55, 7.1, 37.88], [-3.52, 9.64, 37.88], [-1.8, 6.79, 36.44], [-5.91, 6.34, 36.44], [0.36, 3.22, 36.44], [-4.73, 7.61, 36.44], [0.65, 4.92, 36.44], [-3.51, 9.64, 35.0], [1.59, 7.08, 34.96], [-4.56, 8.28, 34.84], [1.13, 5.42, 34.83], [-0.8, 8.64, 34.75], [-6.04, 8.71, 34.11], [-4.1, 5.45, 34.16], [-1.43, 4.08, 34.1], [-3.65, 7.1, 33.97], [-0.33, 5.4, 33.89], [-7.05, 6.75, 32.79], [-0.63, 6.29, 32.39], [-2.78, 7.45, 32.46], [0.58, 7.53, 32.4], [-2.55, 9.17, 32.53], [-0.46, 5.34, 30.98], [-3.8, 7.16, 31.13], [-1.77, 4.37, 31.11], [-4.32, 5.57, 31.05], [-1.02, 8.68, 30.24]], "relaxed_positions_A": [[-2.1, 6.31, 7.1], [-4.2, 4.21, 7.15], [-4.2, 4.2, 9.92], [-2.1, 6.3, 9.88], [-2.1, 6.3, 13.03], [-4.2, 4.2, 13.03], [-4.2, 4.2, 16.01], [-2.1, 6.3, 16.01], [-2.1, 6.3, 18.98], [-4.2, 4.2, 18.98], [-4.2, 4.2, 21.95], [-2.1, 6.3, 21.95], [-2.19, 6.31, 24.88], [-4.24, 4.17, 24.85], [-4.74, 3.33, 28.98], [-2.01, 6.23, 27.7], [-2.1, 10.51, 7.1], [-4.2, 8.41, 7.15], [-4.2, 8.4, 9.92], [-2.1, 10.51, 9.88], [-2.1, 10.51, 13.03], [-4.2, 8.41, 13.03], [-4.2, 8.41, 16.01], [-2.1, 10.51, 16.01], [-2.1, 10.51, 18.98], [-4.2, 8.41, 18.98], [-4.2, 8.41, 21.95], [-2.1, 10.51, 21.95], [-2.14, 10.55, 24.78], [-4.21, 8.4, 24.85], [-4.26, 7.75, 28.85], [-3.92, 10.23, 29.81], [-6.3, 6.31, 7.1], [-8.4, 4.21, 7.15], [-4.2, 12.61, 9.92], [-6.3, 6.3, 9.88], [-6.3, 6.3, 13.03], [0.0, 0.0, 13.03], [0.0, 0.0, 16.01], [-6.3, 6.3, 16.01], [-6.3, 6.3, 18.98], [0.0, 0.0, 18.98], [0.0, 0.0, 21.95], [-6.3, 6.3, 21.95], [-6.26, 6.28, 24.79], [-8.36, 4.18, 24.83], [-0.87, 0.71, 29.41], [-6.11, 5.77, 29.78], [2.11, 6.31, 7.1], [0.01, 4.21, 7.15], [0.0, 4.2, 9.92], [2.11, 6.3, 9.88], [2.1, 6.3, 13.03], [0.0, 4.2, 13.03], [0.0, 4.2, 16.01], [2.1, 6.3, 16.01], [2.1, 6.3, 18.98], [0.0, 4.2, 18.98], [0.0, 4.2, 21.95], [2.1, 6.3, 21.95], [2.15, 6.36, 24.79], [0.04, 4.22, 24.92], [-0.06, 4.44, 27.78], [1.39, 7.25, 29.1], [-2.1, 2.1, 7.1], [0.01, 8.41, 7.15], [0.0, 8.4, 9.92], [-2.1, 2.1, 9.88], [-2.1, 2.1, 13.03], [0.0, 8.41, 13.03], [0.0, 8.41, 16.01], [-2.1, 2.1, 16.01], [-2.1, 2.1, 18.98], [0.0, 8.41, 18.98], [0.0, 8.41, 21.95], [-2.1, 2.1, 21.95], [-2.12, 2.1, 24.96], [0.06, 8.35, 24.79], [-0.66, 8.51, 27.84], [-1.96, 2.54, 27.8], [-3.0, 4.41, 50.45], [-1.81, 9.71, 49.65], [0.53, 8.53, 49.66], [-1.89, 11.34, 49.63], [1.88, 9.46, 49.63], [-4.93, 11.03, 47.97], [-2.74, 2.07, 48.32], [-5.03, 3.21, 48.33], [-1.56, 3.34, 48.23], [-4.71, 4.92, 48.24], [1.69, 9.64, 46.78], [-1.62, 11.3, 46.78], [0.62, 8.29, 46.62], [-2.06, 9.63, 46.62], [-8.19, 4.54, 46.61], [-2.97, 4.47, 45.95], [-1.02, 1.24, 45.89], [-6.72, 4.08, 45.89], [-0.56, 2.9, 45.74], [-5.66, 5.45, 45.74], [-3.93, 2.59, 44.28], [-3.84, 10.55, 44.29], [2.43, 7.43, 44.29], [-2.65, 11.81, 44.29], [2.73, 9.13, 44.29], [-5.65, 5.44, 42.85], [-0.58, 2.9, 42.84], [-6.73, 4.1, 42.67], [-1.0, 1.23, 42.67], [-2.95, 4.5, 42.65], [-8.2, 4.5, 41.98], [-2.05, 9.64, 41.95], [0.62, 8.3, 41.96], [-1.62, 11.31, 41.78], [1.71, 9.64, 41.78], [-4.98, 11.0, 40.34], [-2.79, 2.14, 40.34], [-4.92, 3.23, 40.34], [-1.6, 3.41, 40.34], [-4.63, 4.93, 40.34], [1.71, 9.64, 38.9], [-1.63, 11.31, 38.9], [0.62, 8.3, 38.73], [-2.05, 9.64, 38.73], [-8.2, 4.5, 38.71], [-2.95, 4.5, 38.03], [-1.0, 1.23, 38.01], [-6.73, 4.1, 38.01], [-0.57, 2.9, 37.84], [-5.65, 5.44, 37.84], [-3.93, 2.59, 36.39], [-3.84, 10.55, 36.4], [2.43, 7.43, 36.4], [-2.65, 11.81, 36.4], [2.73, 9.13, 36.4], [-5.64, 5.44, 34.98], [-0.54, 2.88, 34.93], [-6.7, 4.08, 34.79], [-1.0, 1.21, 34.77], [-2.91, 4.49, 34.79], [-8.16, 4.51, 34.05], [-2.02, 9.62, 34.08], [0.64, 8.26, 34.0], [-5.77, 2.88, 33.96], [1.73, 9.59, 33.87], [-4.93, 10.87, 32.69], [-2.8, 2.1, 32.42], [-4.87, 3.22, 32.49], [-1.61, 3.37, 32.44], [-4.69, 4.95, 32.57], [1.65, 9.62, 30.99], [-5.73, 2.93, 31.08], [0.52, 8.36, 30.79], [-2.14, 9.79, 30.91], [-3.24, 4.46, 30.3], [-0.89, 8.61, 50.45], [-3.91, 5.5, 49.65], [-1.57, 4.33, 49.66], [-3.99, 7.14, 49.63], [-0.22, 5.26, 49.63], [-7.03, 6.83, 47.97], [-0.63, 6.27, 48.32], [-2.93, 7.42, 48.33], [0.54, 7.55, 48.23], [-2.61, 9.12, 48.24], [-0.41, 5.44, 46.78], [-3.73, 7.09, 46.78], [-1.48, 4.09, 46.62], [-4.16, 5.42, 46.62], [-6.09, 8.74, 46.61], [-0.86, 8.67, 45.95], [1.08, 5.44, 45.89], [-4.61, 8.28, 45.89], [1.54, 7.1, 45.74], [-3.56, 9.65, 45.74], [-1.82, 6.79, 44.28], [-5.94, 6.35, 44.29], [0.33, 3.23, 44.29], [-4.75, 7.61, 44.29], [0.63, 4.93, 44.29], [-3.55, 9.64, 42.85], [1.53, 7.11, 42.84], [-4.63, 8.3, 42.67], [1.1, 5.44, 42.67], [-0.85, 8.7, 42.65], [-6.1, 8.7, 41.98], [-4.15, 5.43, 41.95], [-1.48, 4.1, 41.96], [-3.72, 7.11, 41.78], [-0.4, 5.44, 41.78], [-7.08, 6.79, 40.34], [-0.69, 6.35, 40.34], [-2.82, 7.43, 40.34], [0.5, 7.61, 40.34], [-2.53, 9.13, 40.34], [-0.39, 5.44, 38.9], [-3.73, 7.11, 38.9], [-1.48, 4.1, 38.73], [-4.15, 5.44, 38.73], [-6.1, 8.7, 38.71], [-0.85, 8.7, 38.03], [1.1, 5.43, 38.01], [-4.63, 8.3, 38.01], [1.53, 7.11, 37.84], [-3.55, 9.64, 37.84], [-1.82, 6.79, 36.39], [-5.94, 6.35, 36.4], [0.33, 3.23, 36.4], [-4.75, 7.61, 36.4], [0.63, 4.93, 36.4], [-3.54, 9.65, 34.96], [1.56, 7.09, 34.93], [-4.59, 8.28, 34.79], [1.1, 5.43, 34.77], [-0.82, 8.65, 34.73], [-6.06, 8.71, 34.06], [-4.12, 5.45, 34.12], [-1.46, 4.09, 34.06], [-3.66, 7.1, 33.93], [-0.36, 5.41, 33.85], [-7.04, 6.75, 32.71], [-0.66, 6.3, 32.33], [-2.8, 7.45, 32.41], [0.54, 7.55, 32.37], [-2.57, 9.16, 32.49], [-0.46, 5.33, 30.94], [-3.85, 7.17, 31.1], [-1.77, 4.37, 31.05], [-4.34, 5.58, 31.0], [-1.04, 8.7, 30.2]], "largest_force_eV_per_A": 0.052}, "notes_on_the_results": {"warnings": ["Spin–orbit coupling may close or invert PbS's gap, so its edges may be out by a few tenths of an eV.", "SrSi₆N₈'s bare levels, and so the dipole, are those of its partly filled plane, and may be far from a real surface's. So may the line-up, where the crystals hardly bond.", "The joined cell has rearranged, moving an atom of S in PbS by 2.7 Å, and another search could end elsewhere.", "The comparison with measurements had no search of the whole zone, and took every spin–orbit shift from r²SCAN, so it doesn't test how the edges of PbS are found here."]}, "run_times": ["structure search with the learned potential PET-MAD and D3 (230 atoms): 684 s on 16 vCPUs (AMD EPYC).", "r²SCAN+rVV10 potentials and edges of a bulk crystal in our DFT code, 2 runs (2 to 15 atoms): 5 to 15 s each on 16 vCPUs (AMD EPYC, Intel Xeon).", "HSE06 band edges of a bulk crystal in our DFT code, 2 runs (2 to 15 atoms): 8 to 12 s each on 16 vCPUs (AMD EPYC).", "r²SCAN+rVV10 relaxation of a slab in our DFT code, 3 runs (80 to 230 atoms): 26 to 935 s each on 16 vCPUs (AMD EPYC, Intel Xeon).", "r²SCAN+rVV10 single point of a slab in our DFT code, 3 runs (80 to 230 atoms): 14 to 158 s each on 16 vCPUs (AMD EPYC, Intel Xeon).", "HSE06 band edges of PbS, at listed points and over the zone, in our DFT code (2 atoms): 9 s on 16 vCPUs (AMD EPYC).", "HSE06 band edges of PbS over the zone, without and with spin–orbit coupling, each started from r²SCAN, in our DFT code (2 atoms): 54 s on 16 vCPUs (Intel Xeon).", "HSE06 band edges of SrSi₆N₈, at listed points and over the zone, in our DFT code (15 atoms): 18 s on 16 vCPUs (AMD EPYC)."]}